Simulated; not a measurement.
{"formula": "Cm3Si2S8I", "space_group": "C2/c", "property": "magnetic ground state among collinear orders", "method": {"name": "r²SCAN", "program": "dft", "known_error": "On compounds of Ce, Yb and the actinides in our tests, it told rightly whether a magnet has a net moment or is an antiferromagnet in 29 of 41, and gave moments to 30 of 43 that have no magnetic order."}, "notes": ["The moments are spins alone, and a site's is that within a sphere whose radius is about 0.4 of its atom's shortest bond.", "A label such as Cm1 counts that element's sites, in the structure's order.", "The values with spin–orbit coupling rest on a further run, with no atom moved and the spins started along c. All the others leave it out.", "Nearly all the compounds of Cm from which the hull is built are copies of like elements' compounds, so a missing competing phase is likelier than usual.", "The gap in r²SCAN is typically 20 to 30% too narrow, by our tests.", "With spin–orbit coupling a gap in r²SCAN is usually too narrow, so it needn't be nearer the real one than the gap without."], "caution": "Some of these results are doubtful; see the notes after them.", "values": {"magnetic_order": "ferrimagnetic", "kind_of_order_is_decided_in_this_method": false, "net_moment_μB_per_formula_unit": 7.0, "magnetisation_T": 0.25, "site_moments_μB": {"Cm1": 6.77, "Cm2": [6.77, -6.77]}, "with_spin_orbit": {"sizes_of_spin_moments_μB": {"Cm": 6.61}, "net_spin_moment_μB_per_formula_unit": 6.84}, "without_it_on_the_same_k_points": {"sizes_of_spin_moments_μB": {"Cm": 6.77}, "net_spin_moment_μB_per_formula_unit": 7.0}, "list_of_orders": [{"order": "spins opposed in all of the Cm2–Cm2 pairs at 4.38 Å, all of the Cm1–Cm2 pairs at 4.72 Å, none at 5.62 Å, none of the Cm1–Cm1 pairs at 5.63 Å, none of the Cm2–Cm2 pairs at 5.72 Å and none at 6.72 Å", "energy_meV_per_magnetic_atom": -0.5}, {"order": "spins opposed in all of the Cm2–Cm2 pairs at 4.38 Å, all of the Cm1–Cm2 pairs at 4.72 Å, all at 5.62 Å, all of the Cm1–Cm1 pairs at 5.63 Å, all of the Cm2–Cm2 pairs at 5.72 Å and none at 6.72 Å", "energy_meV_per_magnetic_atom": -0.3}, {"order": "the ground state's order (spins opposed in all of the Cm2–Cm2 pairs at 4.38 Å, half of the Cm1–Cm2 pairs at 4.72 Å, half at 5.62 Å, none of the Cm1–Cm1 pairs at 5.63 Å, all of the Cm2–Cm2 pairs at 5.72 Å and all at 6.72 Å)", "energy_meV_per_magnetic_atom": -0.1}, {"order": "parallel spins", "energy_meV_per_magnetic_atom": 0}]}, "structure": {"cell": {"a": 15.881, "b": 7.767, "c": 10.782, "beta": 98.63}, "sites": [["Cm", "4e", 0, 0.1047, 0.25], ["Cm", "8f", 0.1995, 0.3761, 0.6808], ["Si", "8f", 0.1589, 0.0373, 0.027], ["S", "8f", 0.0684, 0.1589, 0.5378], ["S", "8f", 0.1441, 0.2473, 0.1456], ["S", "8f", 0.1483, 0.0993, 0.8345], ["S", "8f", 0.2181, 0.432, 0.414], ["I", "4e", 0, 0.5165, 0.25]], "relaxed_in": "r²SCAN", "starting_structure": "a guess, made by putting other elements into another crystal's structure, with its cell estimated from like compounds, by learned potentials and a fit to DFT's volumes"}, "ground_state": {"method": "r²SCAN", "program": "dft", "energy_above_hull_meV_per_atom": 0}, "notes_on_the_results": {"notes": ["By their coarse meshes of k-points, the list's energies can be several meV off.", "The lowest orders that were compared lie within 1 meV per magnetic atom of each other, so in this method the crystal would order only below about 10 K, if at all, unless other pairs of spins couple more strongly.", "The magnetic order is undecided, since the lowest states are too close to rank with confidence. One of them has opposed spins and no net moment, and the values are for another. Spins are opposed in all of the Cm2–Cm2 pairs at 4.38 Å and in half of the Cm1–Cm2 pairs at 4.72 Å. The pairs that S or I bridges at over 140° are Cm–S–Cm at 5.72 Å (155°), all opposed; and Cm–I–Cm at 6.72 Å (152°), all opposed.", "No state is clearly lower than this one, of those found from 20 collinear starts. The list's distances and energies, per Cm, are from rougher runs with fewer k-points, on the structure relaxed from parallel spins. With the full k-points, and relaxed only where that promised a gain, this state lies 0.1 meV per Cm below parallel spins. Relaxing this order promised next to no gain, so its structure is the one to which the parallel start relaxed. In the rougher runs, an opposed order at +0.9 meV per Cm has a gap in r²SCAN that is 0.10 eV wider than parallel spins'. The list leaves out further states, from −0.1 up."]}}